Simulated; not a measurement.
{"material": "I4/mmm WSi₂(001) on Fm-3m LiCl(100)", "family": "metals on semiconductors and insulators", "design": {"substrate": "LiCl", "film": "WSi2", "fit": 1}, "method": "One abrupt interface between two stoichiometric slabs in vacuum, at 0 K, with the film strained to the substrate. Indices are on the axes of each space group's standard setting. Each crystal was relaxed beforehand in r²SCAN+rVV10 in VASP. The learned potential PET-MAD ranked its faces and endings, and with D3 chose the arrangement, and but for magnetic metals and some other magnets set the film's thinning and inner displacements and each slab's far face, which DFT holds as they are. r²SCAN+rVV10 in our DFT code (PAW, 480 eV, dipole correction) relaxed up to 6 Å on each side of the interface, and the same atoms of each slab alone, for up to three pairs of endings. The values are those of the pair with the highest work of separation less the cost of its two cuts, which is the potential's less what the bare slabs gain in DFT. Band edges are those of the unstrained bulk crystals in HSE06, plus any spin–orbit shift from r²SCAN in VASP, lined up by the atoms' potentials in each slab's middle, and followed to the interface along any field there.", "check_against_measurements": {"summary": "The barriers were compared with published measurements on 249 pairs, whatever face was measured and with a pair's two barriers related by its measured gap, and were 0.45 eV off for electrons and 0.53 for holes (root mean square), with the largest misses on wide gaps. Their differences between two substrates under one metal beat predicting none, though for electrons only narrowly without the gaps of over 5 eV, but those between two metals on one substrate didn't: they were 0.44 eV off against 0.38, though 70% of those measured at 0.2 eV or more had the right sign. The works were compared with those of 62 pairs, mostly from liquid drops on ceramics or glass and then raised by 28% (the median by which the solid metals' calculated surface energies exceed their liquids' measured surface tensions), and were 0.76 J/m² too high on average, most of all on nitrides, SiC and diamond, and their differences were worse than predicting none (1.04 against 0.54 J/m²). The dipole is unchecked. Where two metals' barriers were calculated to differ by 0.65 eV or more, the measured difference was typically a third of that, so a ranking of metals is the calculation's, and may not hold in real contacts. The 25 electron barriers that were calculated at 0.6 eV or less, with 1.5 eV or more for holes, were 0.5 eV too low on average. About a fifth of the library was added after this comparison: most of its magnets, ordered alloys and semimetals, every crystal of over 24 atoms, and those with Pr, Nd or a noble gas. Eleven electron barriers with those metals, seven of them Cr's, were then 0.77 eV off, or 0.43 without Cr on BN, which was 2.2 eV too low. Three more were stopped unfinished.", "properties": {"electron barrier": {"bar": "missed, with an error in a change of substrate of 0.63 eV, against a bar of 0.40 and 1.31 for predicting no change", "least_change_taken_as_resolved": "0.65 eV"}, "hole barrier": {"bar": "missed, with an error in a change of substrate of 0.80 eV, against a bar of 0.40 and 1.71 for predicting no change", "least_change_taken_as_resolved": "0.8 eV"}}, "failed": {"a barrier's change between two metals on one substrate": "an error of 0.44 eV, against a bar of 0.40 and 0.38 for predicting no change", "work of separation": "an error in a change of 1.04 J/m², against a bar of 0.45 and 0.54 for predicting no change"}}, "known_limit": "Against measurements of liquid metals on crystals with a gap, this method's works of separation did worse than predicting no change. They are those of ideal, clean faces, and can be many times the measured ones, above all on diamond, SiC and nitrides. Our DFT code often warns that a k-mesh, which is shifted off Γ, lacks the crystal's symmetry. For 107 bulk crystals with that warning, the HSE06 gaps were within 0.1 eV of VASP's. Its effect on the slabs is untested.", "warnings": ["Nothing tests how far the two crystals would react in time, or whether this interface could be grown. Other faces, endings or oxygen contents can give very different values."], "substrate": {"formula": "LiCl", "space_group": "Fm-3m", "lattice_lengths_A": [5.083, 5.083, 5.083], "face": "(100)", "cells_in_the_ending": 1, "outer_planes_before_relaxing": "LiCl, LiCl at 2.5 Å", "on_the_relaxed_bare_face": "each element's outermost atom lies at a depth of 0.0 Å for Cl and 0.2 Å for Li", "hse06_gap_eV": 7.89, "r2scan_rvv10_gap_without_spin_orbit_coupling_eV": 7.33, "spin_orbit_coupling_included": false, "bare_ionisation_energy_eV": 7.85, "bare_electron_affinity_eV": -0.05}, "film": {"formula": "WSi2", "space_group": "I4/mmm", "lattice_lengths_A": [3.204, 3.204, 7.795], "face": "(001)", "cells_in_the_ending": 1, "outer_planes_before_relaxing": "Si, W at 1.3 Å, Si at 2.6 Å", "on_the_relaxed_bare_face": "each element's outermost atom lies at a depth of 0.0 Å for Si and 1.2 Å for W", "note": "The lattice lengths are the unstrained crystal's, and the bare levels the strained film's.", "bare_work_function_eV": 4.6}, "fit": "5 cells of WSi₂(001) on 4 of LiCl(100), with [2-10] along [011], in 51.7 Å² and 109 atoms; the film is strained by +0.3% and +0.3% in the plane and +0.1% along its normal", "values": {"electron_barrier_eV": 4.06, "hole_barrier_eV": 3.83, "work_of_separation_J_per_m2": 0.31, "shortest_distance_across_A": 2.89, "interface_dipole_eV": 0.59}, "standard_errors": {}, "definitions": {"electron_barrier_eV": "The substrate's conduction edge less the Fermi level.", "hole_barrier_eV": "The Fermi level less the substrate's valence edge.", "work_of_separation_J_per_m2": "The energy to part the interface into two relaxed slabs, with the film still strained.", "shortest_distance_across_A": "The shortest distance between an atom of the substrate and one of the film.", "interface_dipole_eV": "How far joining raises the film's levels against the substrate's, from where a common vacuum level puts them."}, "search": ["the learned potential PET-MAD, with D3's dispersion, relaxed 32 placings, and has a work of separation of 0.39 J/m² for this one", "LiCl ends, before relaxing and in one cell of its face, in LiCl, LiCl at 2.5 Å", "WSi₂ ends, before relaxing and in one cell of its face, in Si, W at 1.3 Å, Si at 2.6 Å"], "other_endings": [], "bonding": "shortest distance across 2.89 Å (Si–Cl, the film's atom first); contacts within 1.17 times their covalent radii and 0.7 Å of both atoms' shortest: none", "structure": {"cell_A": [[7.188, 0.0, 0.0], [0.0, 7.188, 0.0], [0.0, 0.0, 44.8]], "symbols": "Li Cl Li Cl Li Cl Li Cl Li Cl Li Cl Li Cl Li Cl Li Cl Li Cl Li Cl Li Cl Li Cl Li Cl Li Cl Li Cl Li Cl Li Cl Li Cl Li Cl Li Cl Li Cl Li Cl Li Cl Li Cl Li Cl Li Cl Li Cl Li Cl Li Cl Li Cl Li Cl Si W Si Si W Si Si W Si Si W Si Si W Si Si W Si Si W Si Si W Si Si W Si Si W Si Si W Si Si W Si Si W Si Si W Si Si W Si", "substrate_atoms": 64, "positions_from_the_learned_potential_A": [[1.8, 1.8, 7.02], [0.0, 7.19, 6.85], [0.01, 0.01, 9.39], [1.8, 1.79, 9.45], [1.8, 1.8, 11.97], [0.0, 0.0, 11.97], [0.0, 0.0, 14.51], [1.8, 1.8, 14.51], [1.8, 1.8, 17.06], [0.0, 0.0, 17.06], [0.0, 0.0, 19.6], [1.8, 1.8, 19.6], [1.8, 1.81, 22.13], [7.16, 0.04, 22.19], [0.02, 7.11, 24.64], [1.83, 1.82, 24.63], [1.8, 5.39, 7.02], [0.0, 3.59, 6.85], [0.01, 3.6, 9.39], [1.8, 5.39, 9.45], [1.8, 5.39, 11.97], [-0.0, 3.59, 11.97], [-0.0, 3.59, 14.51], [1.8, 5.39, 14.51], [1.8, 5.39, 17.06], [-0.0, 3.59, 17.06], [-0.0, 3.59, 19.6], [1.8, 5.39, 19.6], [1.79, 5.4, 22.1], [7.16, 3.57, 22.18], [0.08, 3.65, 24.62], [1.79, 5.41, 24.67], [5.39, 1.8, 7.02], [3.6, 7.19, 6.85], [3.6, 0.01, 9.39], [5.39, 1.79, 9.45], [5.39, 1.8, 11.97], [3.59, -0.0, 11.97], [3.59, -0.0, 14.51], [5.39, 1.8, 14.51], [5.39, 1.8, 17.06], [3.59, -0.0, 17.06], [3.59, -0.0, 19.6], [5.39, 1.8, 19.6], [5.39, 1.8, 21.94], [3.63, 0.03, 22.19], [3.5, 7.14, 24.63], [5.46, 1.76, 25.38], [5.39, 5.39, 7.02], [3.6, 3.59, 6.85], [3.6, 3.6, 9.39], [5.39, 5.39, 9.45], [5.39, 5.39, 11.97], [3.59, 3.59, 11.97], [3.59, 3.59, 14.51], [5.39, 5.39, 14.51], [5.39, 5.39, 17.06], [3.59, 3.59, 17.06], [3.59, 3.59, 19.6], [5.39, 5.39, 19.6], [5.38, 5.4, 22.12], [3.62, 3.57, 22.17], [3.52, 3.69, 24.59], [5.38, 5.37, 24.64], [6.91, 6.09, 37.95], [0.44, 1.06, 36.68], [6.91, 6.09, 35.43], [0.44, 1.06, 34.13], [6.91, 6.09, 32.84], [0.44, 1.06, 31.56], [6.91, 6.09, 30.25], [0.45, 1.06, 28.99], [6.91, 6.1, 27.74], [1.16, 3.22, 37.95], [1.88, 5.37, 36.68], [1.16, 3.21, 35.43], [1.88, 5.37, 34.13], [1.16, 3.22, 32.84], [1.88, 5.37, 31.55], [1.16, 3.22, 30.26], [1.88, 5.37, 29.0], [1.15, 3.21, 27.75], [4.04, 4.65, 37.95], [4.76, 6.81, 36.68], [4.04, 4.65, 35.43], [4.75, 6.81, 34.13], [4.03, 4.65, 32.84], [4.75, 6.8, 31.56], [4.04, 4.64, 30.26], [4.75, 6.8, 29.0], [4.04, 4.65, 27.75], [5.48, 1.78, 37.95], [6.19, 3.94, 36.68], [5.47, 1.78, 35.43], [6.19, 3.93, 34.13], [5.47, 1.78, 32.84], [6.19, 3.94, 31.56], [5.47, 1.78, 30.29], [6.19, 3.94, 28.99], [5.47, 1.77, 27.8], [2.6, 0.34, 37.95], [3.32, 2.5, 36.68], [2.6, 0.34, 35.43], [3.32, 2.5, 34.13], [2.6, 0.34, 32.84], [3.31, 2.5, 31.56], [2.61, 0.34, 30.25], [3.31, 2.5, 28.99], [2.61, 0.34, 27.74]], "relaxed_positions_A": [[1.8, 1.8, 7.02], [0.0, 7.19, 6.85], [0.01, 0.01, 9.39], [1.8, 1.79, 9.45], [1.8, 1.8, 11.97], [0.0, 0.0, 11.97], [0.0, 0.0, 14.51], [1.8, 1.8, 14.51], [1.8, 1.8, 17.06], [0.0, 0.0, 17.06], [0.0, 0.0, 19.6], [1.8, 1.8, 19.6], [1.8, 1.8, 22.16], [7.18, 0.01, 22.14], [0.03, 7.16, 24.65], [1.8, 1.8, 24.64], [1.8, 5.39, 7.02], [0.0, 3.59, 6.85], [0.01, 3.6, 9.39], [1.8, 5.39, 9.45], [1.8, 5.39, 11.97], [0.0, 3.59, 11.97], [0.0, 3.59, 14.51], [1.8, 5.39, 14.51], [1.8, 5.39, 17.06], [0.0, 3.59, 17.06], [0.0, 3.59, 19.6], [1.8, 5.39, 19.6], [1.8, 5.39, 22.17], [7.18, 3.58, 22.14], [0.03, 3.62, 24.65], [1.8, 5.39, 24.67], [5.39, 1.8, 7.02], [3.6, 7.19, 6.85], [3.6, 0.01, 9.39], [5.39, 1.79, 9.45], [5.39, 1.8, 11.97], [3.59, 0.0, 11.97], [3.59, 0.0, 14.51], [5.39, 1.8, 14.51], [5.39, 1.8, 17.06], [3.59, 0.0, 17.06], [3.59, 0.0, 19.6], [5.39, 1.8, 19.6], [5.39, 1.8, 22.08], [3.61, 0.01, 22.14], [3.57, 7.17, 24.66], [5.4, 1.8, 24.93], [5.39, 5.39, 7.02], [3.6, 3.59, 6.85], [3.6, 3.6, 9.39], [5.39, 5.39, 9.45], [5.39, 5.39, 11.97], [3.59, 3.59, 11.97], [3.59, 3.59, 14.51], [5.39, 5.39, 14.51], [5.39, 5.39, 17.06], [3.59, 3.59, 17.06], [3.59, 3.59, 19.6], [5.39, 5.39, 19.6], [5.39, 5.39, 22.16], [3.61, 3.58, 22.14], [3.58, 3.62, 24.65], [5.39, 5.39, 24.64], [6.9, 6.09, 37.97], [0.43, 1.06, 36.71], [6.9, 6.09, 35.45], [0.43, 1.06, 34.15], [6.9, 6.09, 32.87], [0.44, 1.06, 31.58], [6.9, 6.09, 30.27], [0.43, 1.04, 28.98], [6.9, 6.08, 27.76], [1.15, 3.22, 37.97], [1.87, 5.37, 36.71], [1.15, 3.22, 35.45], [1.87, 5.37, 34.15], [1.15, 3.22, 32.87], [1.87, 5.37, 31.58], [1.15, 3.22, 30.27], [1.87, 5.37, 29.05], [1.16, 3.21, 27.77], [4.03, 4.65, 37.97], [4.75, 6.81, 36.71], [4.03, 4.65, 35.45], [4.74, 6.81, 34.15], [4.03, 4.66, 32.87], [4.74, 6.81, 31.58], [4.03, 4.66, 30.27], [4.72, 6.82, 28.98], [4.03, 4.66, 27.77], [5.47, 1.78, 37.97], [6.18, 3.94, 36.71], [5.47, 1.78, 35.45], [6.18, 3.94, 34.15], [5.46, 1.78, 32.87], [6.19, 3.94, 31.58], [5.46, 1.78, 30.29], [6.21, 3.93, 28.97], [5.46, 1.78, 27.82], [2.59, 0.34, 37.97], [3.31, 2.5, 36.71], [2.59, 0.34, 35.45], [3.31, 2.5, 34.15], [2.59, 0.34, 32.87], [3.3, 2.5, 31.58], [2.58, 0.34, 30.27], [3.31, 2.52, 28.98], [2.58, 0.35, 27.76]], "largest_force_eV_per_A": 0.024}, "run_times": ["structure search with the learned potential PET-MAD and D3 (109 atoms): 132 s on 16 vCPUs (AMD EPYC).", "r²SCAN+rVV10 potentials and edges of a bulk crystal in our DFT code (2 atoms): 7 s on 16 vCPUs (AMD EPYC).", "HSE06 band edges of a bulk crystal in our DFT code (2 atoms): 4 s on 16 vCPUs (AMD EPYC).", "r²SCAN+rVV10 relaxation of a slab in our DFT code, 3 runs (45 to 109 atoms): 33 to 172 s each on 16 vCPUs (AMD EPYC).", "r²SCAN+rVV10 single point of a slab in our DFT code, 3 runs (45 to 109 atoms): 50 to 307 s each on 16 vCPUs (AMD EPYC, Intel Xeon)."]}